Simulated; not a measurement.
{"material": "I4/mmm Ca₄Sb₂O(001) on P4₂/mnm MgF₂(100)", "family": "junctions of semiconductors and insulators", "design": {"substrate": "MgF2", "film": "Ca4Sb2O", "fit": 1}, "method": "One abrupt interface between two stoichiometric slabs in vacuum, at 0 K, with the film strained to the substrate. Indices are on the axes of each space group's standard setting. Each crystal was relaxed beforehand in r²SCAN+rVV10 in VASP. The learned potential PET-MAD ranked its faces and endings, and with D3 chose the arrangement, and but for magnetic metals and some other magnets set the film's thinning and inner displacements and each slab's far face, which DFT holds as they are. r²SCAN+rVV10 in our DFT code (PAW, 480 eV, dipole correction) relaxed up to 6 Å on each side of the interface, and the same atoms of each slab alone, for up to three pairs of endings. The values are those of the pair with the highest work of separation less the cost of its two cuts, which is the potential's less what the bare slabs gain in DFT. Band edges are those of the unstrained bulk crystals in HSE06, plus any spin–orbit shift from r²SCAN in VASP, lined up by the atoms' potentials in each slab's middle, and followed to the interface along any field there.", "check_against_measurements": {"summary": "The valence offsets were compared with published measurements on 103 pairs, whatever face was measured, and the conduction offsets on 40, many of them derived from measured gaps. They were 0.91 and 0.93 eV off (root mean square). Half of the valence offsets were within 0.38 eV, but 19 missed by over 1 eV, and the worst by 3.9 eV. Sorted afterwards, those with a face that is said to be made neutral by a partly filled plane, or with a warning of a field, did no better than predicting no change, and those with a gap of over 6 eV were about 1.2 eV off. The work and the dipole are unchecked. About a fifth of the library was added after this comparison: most of its magnets, ordered alloys and semimetals, every crystal of over 24 atoms, and those with Pr, Nd or a noble gas.", "properties": {"valence offset": {"bar": "missed, with a mean error in a change of 0.92 eV, against a bar of 0.35 and 1.76 for predicting no change", "least_change_taken_as_resolved": "0.95 eV"}, "conduction offset": {"bar": "missed, with a mean error in a change of 0.70 eV, against a bar of 0.35 and 1.42 for predicting no change", "least_change_taken_as_resolved": "0.95 eV"}}}, "known_limit": "Our DFT code often warns that a k-mesh, which is shifted off Γ, lacks the crystal's symmetry. For 107 bulk crystals with that warning, the HSE06 gaps were within 0.1 eV of VASP's. Its effect on the slabs is untested.", "warnings": ["Nothing tests how far the two crystals would react in time, or whether this interface could be grown. Other faces, endings or oxygen contents can give very different values."], "substrate": {"formula": "MgF2", "space_group": "P4_2/mnm", "lattice_lengths_A": [4.586, 4.586, 3.027], "face": "(100)", "cells_in_the_ending": 1, "outer_planes_before_relaxing": "F, Mg at 0.9 Å, F at 1.8 Å, F at 2.3 Å", "on_the_relaxed_bare_face": "each element's outermost atom lies at a depth of 0.0 Å for F and 1.0 Å for Mg", "hse06_gap_eV": 9.63, "r2scan_rvv10_gap_without_spin_orbit_coupling_eV": 8.14, "spin_orbit_coupling_included": false, "bare_ionisation_energy_eV": 11.62, "bare_electron_affinity_eV": 1.99}, "film": {"formula": "Ca4Sb2O", "space_group": "I4/mmm", "lattice_lengths_A": [4.679, 4.679, 16.253], "face": "(001)", "cells_in_the_ending": 1, "outer_planes_before_relaxing": "Ca, Sb at 0.4 Å, Ca₂O at 2.7 Å", "on_the_relaxed_bare_face": "each element's outermost atom lies at a depth of 0.0 Å for Ca, 0.3 Å for Sb and 2.5 Å for O", "note": "The lattice lengths are the unstrained crystal's, and the bare levels the strained film's.", "hse06_gap_eV": 1.36, "r2scan_rvv10_gap_without_spin_orbit_coupling_eV": 1.24, "spin_orbit_coupling_included": true, "bare_ionisation_energy_eV": 3.84, "bare_electron_affinity_eV": 2.47}, "fit": "2 cells of Ca₄Sb₂O(001) on 3 of MgF₂(100), with [010] along [010], in 41.6 Å² and 114 atoms; the film is strained by −2.0% and −3.0% in the plane and +1.4% along its normal", "values": {"valence_offset_eV": 7.23, "conduction_offset_eV": -1.03, "work_of_separation_J_per_m2": 0.82, "shortest_distance_across_A": 2.22, "interface_dipole_eV": -0.55, "alignment": "straddling (type I), with the lower conduction edge in Ca₄Sb₂O and the higher valence edge in Ca₄Sb₂O"}, "standard_errors": {}, "definitions": {"valence_offset_eV": "The film's valence edge less the substrate's.", "conduction_offset_eV": "The film's conduction edge less the substrate's.", "work_of_separation_J_per_m2": "The energy to part the interface into two relaxed slabs, with the film still strained.", "shortest_distance_across_A": "The shortest distance between an atom of the substrate and one of the film.", "interface_dipole_eV": "How far joining raises the film's levels against the substrate's, from where a common vacuum level puts them."}, "search": ["the learned potential PET-MAD, with D3's dispersion, relaxed 32 placings, and has a work of separation of 0.91 J/m² for this one", "MgF₂ ends, before relaxing and in one cell of its face, in F, Mg at 0.9 Å, F at 1.8 Å, F at 2.3 Å", "Ca₄Sb₂O ends, before relaxing and in one cell of its face, in Ca, Sb at 0.4 Å, Ca₂O at 2.7 Å"], "other_endings": [], "bonding": "shortest distance across 2.22 Å (Ca–F, the film's atom first); contacts within 1.17 times their covalent radii and 0.7 Å of both atoms' shortest: Ca–F 7.2 per nm² at 2.22–2.35 Å, Sb–Mg 4.8 per nm² at 3.27 Å", "structure": {"cell_A": [[0.0, 4.586, 0.0], [-9.08, 0.0, 0.0], [0.0, 0.0, 56.0]], "symbols": "F Mg F F Mg F F Mg F F Mg F F Mg F F Mg F F Mg F F Mg F F Mg F F Mg F F Mg F F Mg F F Mg F F Mg F F Mg F F Mg F F Mg F F Mg F F Mg F F Mg F F Mg F F Mg F F Mg F F Mg F Ca Sb Ca Ca O Sb Ca Ca Sb Ca Ca O Sb Ca Ca Sb Ca Ca O Sb Ca Ca Sb Ca Ca O Sb Ca Ca Sb Ca Ca O Sb Ca Ca Sb Ca Ca O Sb Ca", "substrate_atoms": 72, "positions_from_the_learned_potential_A": [[-6.05, 1.64, 7.12], [-4.54, 2.24, 8.1], [-6.05, 3.31, 8.95], [-4.54, 0.95, 9.56], [-6.05, 0.0, 10.44], [-4.54, 3.66, 11.33], [-6.05, 1.37, 11.85], [-4.54, 2.29, 12.75], [-6.05, 3.2, 13.66], [-4.54, 0.9, 14.14], [-6.05, 0.0, 15.04], [-4.54, 3.68, 15.95], [-6.05, 1.39, 16.43], [-4.54, 2.29, 17.34], [-6.05, 3.2, 18.24], [-4.54, 0.9, 18.73], [-6.05, 0.0, 19.63], [-4.54, 3.66, 20.56], [-6.02, 1.34, 21.12], [-4.54, 2.32, 22.03], [-6.07, 3.31, 22.85], [-4.54, 1.06, 23.64], [-6.11, 4.58, 24.39], [-4.54, 3.62, 25.13], [-3.03, 1.64, 7.12], [-1.51, 2.24, 8.1], [-3.03, 3.31, 8.95], [-1.51, 0.95, 9.56], [-3.03, 0.0, 10.44], [-1.51, 3.66, 11.33], [-3.03, 1.37, 11.85], [-1.51, 2.29, 12.75], [-3.03, 3.2, 13.66], [-1.51, 0.9, 14.14], [-3.03, 0.0, 15.04], [-1.51, 3.68, 15.95], [-3.03, 1.39, 16.43], [-1.51, 2.29, 17.34], [-3.03, 3.2, 18.24], [-1.51, 0.9, 18.73], [-3.03, 0.0, 19.63], [-1.53, 3.65, 20.51], [-3.06, 1.34, 21.12], [-1.55, 2.3, 21.9], [-3.0, 3.3, 22.85], [-1.54, 1.08, 23.48], [-2.98, 4.58, 24.39], [-1.31, 3.64, 24.99], [-0.0, 1.64, 7.12], [-7.57, 2.24, 8.1], [-0.0, 3.31, 8.95], [-7.57, 0.95, 9.56], [-0.0, 0.0, 10.44], [-7.57, 3.66, 11.33], [-9.08, 1.37, 11.85], [-7.57, 2.29, 12.75], [0.0, 3.2, 13.66], [-7.57, 0.9, 14.14], [0.0, 0.0, 15.04], [-7.57, 3.68, 15.95], [0.0, 1.39, 16.43], [-7.57, 2.29, 17.34], [0.0, 3.2, 18.24], [-7.57, 0.9, 18.73], [0.0, 0.0, 19.63], [-7.55, 3.65, 20.51], [-9.08, 1.29, 21.13], [-7.53, 2.3, 21.9], [-9.08, 3.25, 22.63], [-7.54, 1.08, 23.47], [-9.08, 0.0, 23.93], [-7.77, 3.64, 24.98], [-4.54, 3.22, 48.88], [-2.27, 0.93, 48.62], [-0.0, 0.93, 46.29], [-2.27, 3.22, 46.29], [-0.0, 3.22, 46.36], [-2.27, 0.93, 43.99], [-0.0, 3.22, 43.54], [-2.27, 0.93, 40.8], [-0.0, 3.22, 40.35], [-2.27, 3.22, 38.05], [-0.0, 0.93, 38.05], [-2.27, 0.93, 38.05], [-0.0, 3.22, 35.75], [-2.27, 0.93, 35.3], [-4.54, 3.22, 32.56], [-2.27, 0.93, 32.11], [-4.54, 0.93, 29.87], [-2.25, 3.22, 29.83], [-4.54, 3.22, 29.82], [-2.29, 0.95, 27.49], [-9.08, 3.2, 26.87], [-0.0, 3.22, 48.88], [-6.81, 0.93, 48.62], [-4.54, 0.93, 46.29], [-6.81, 3.22, 46.29], [-4.54, 3.22, 46.36], [-6.81, 0.93, 43.99], [-4.54, 3.22, 43.54], [-6.81, 0.93, 40.8], [-4.54, 3.22, 40.35], [-6.81, 3.22, 38.05], [-4.54, 0.93, 38.05], [-6.81, 0.93, 38.05], [-4.54, 3.22, 35.75], [-6.81, 0.93, 35.3], [-0.0, 3.22, 32.56], [-6.81, 0.93, 32.11], [-9.08, 0.92, 29.8], [-6.84, 3.22, 29.83], [-0.0, 3.22, 30.0], [-6.8, 0.95, 27.49], [-4.54, 3.2, 27.31]], "relaxed_positions_A": [[-6.05, 1.64, 7.12], [-4.54, 2.24, 8.1], [-6.05, 3.31, 8.95], [-4.54, 0.95, 9.56], [-6.05, 0.0, 10.44], [-4.54, 3.66, 11.33], [-6.05, 1.37, 11.85], [-4.54, 2.29, 12.75], [-6.05, 3.2, 13.66], [-4.54, 0.9, 14.14], [-6.05, 0.0, 15.04], [-4.54, 3.68, 15.95], [-6.05, 1.39, 16.43], [-4.54, 2.29, 17.34], [-6.05, 3.2, 18.24], [-4.54, 0.9, 18.73], [-6.05, 0.0, 19.63], [-4.54, 3.65, 20.54], [-6.02, 1.35, 21.09], [-4.54, 2.32, 22.04], [-6.07, 3.31, 22.83], [-4.54, 1.02, 23.58], [-6.11, 4.56, 24.4], [-4.54, 3.6, 25.11], [-3.03, 1.64, 7.12], [-1.51, 2.24, 8.1], [-3.03, 3.31, 8.95], [-1.51, 0.95, 9.56], [-3.03, 0.0, 10.44], [-1.51, 3.66, 11.33], [-3.03, 1.37, 11.85], [-1.51, 2.29, 12.75], [-3.03, 3.2, 13.66], [-1.51, 0.9, 14.14], [-3.03, 0.0, 15.04], [-1.51, 3.68, 15.95], [-3.03, 1.39, 16.43], [-1.51, 2.29, 17.34], [-3.03, 3.2, 18.24], [-1.51, 0.9, 18.73], [-3.03, 0.0, 19.63], [-1.53, 3.65, 20.49], [-3.06, 1.35, 21.09], [-1.55, 2.31, 21.91], [-3.01, 3.31, 22.83], [-1.54, 1.05, 23.44], [-2.97, 4.56, 24.4], [-1.32, 3.6, 24.96], [-0.0, 1.64, 7.12], [-7.57, 2.24, 8.1], [-0.0, 3.31, 8.95], [-7.57, 0.95, 9.56], [-0.0, 0.0, 10.44], [-7.57, 3.66, 11.33], [-9.08, 1.37, 11.85], [-7.57, 2.29, 12.75], [0.0, 3.2, 13.66], [-7.57, 0.9, 14.14], [0.0, 0.0, 15.04], [-7.57, 3.68, 15.95], [0.0, 1.39, 16.43], [-7.57, 2.29, 17.34], [0.0, 3.2, 18.24], [-7.57, 0.9, 18.73], [0.0, 0.0, 19.63], [-7.55, 3.65, 20.49], [-9.08, 1.31, 21.09], [-7.53, 2.31, 21.91], [-9.08, 3.28, 22.61], [-7.54, 1.05, 23.44], [-9.08, 0.0, 23.97], [-7.76, 3.6, 24.96], [-4.54, 3.2, 48.84], [-2.27, 0.91, 48.58], [-0.0, 0.91, 46.26], [-2.27, 3.2, 46.26], [-0.0, 3.2, 46.32], [-2.27, 0.91, 43.96], [-0.0, 3.2, 43.5], [-2.27, 0.91, 40.77], [-0.0, 3.2, 40.32], [-2.27, 3.2, 38.01], [-0.0, 0.91, 38.01], [-2.27, 0.91, 38.01], [-0.0, 3.2, 35.71], [-2.27, 0.91, 35.26], [-4.54, 3.2, 32.52], [-2.27, 0.91, 32.07], [-4.54, 0.91, 29.83], [-2.25, 3.2, 29.79], [-4.54, 3.2, 29.76], [-2.28, 0.92, 27.45], [-9.08, 3.18, 26.86], [-0.0, 3.2, 48.84], [-6.81, 0.91, 48.58], [-4.54, 0.91, 46.26], [-6.81, 3.2, 46.26], [-4.54, 3.2, 46.32], [-6.81, 0.91, 43.96], [-4.54, 3.2, 43.5], [-6.81, 0.91, 40.77], [-4.54, 3.2, 40.32], [-6.81, 3.2, 38.01], [-4.54, 0.91, 38.01], [-6.81, 0.91, 38.01], [-4.54, 3.2, 35.71], [-6.81, 0.91, 35.26], [-0.0, 3.2, 32.52], [-6.81, 0.91, 32.07], [-9.08, 0.91, 29.75], [-6.83, 3.2, 29.79], [-0.0, 3.2, 29.92], [-6.8, 0.92, 27.45], [-4.54, 3.17, 27.28]], "largest_force_eV_per_A": 0.067}, "run_times": ["structure search with the learned potential PET-MAD and D3 (114 atoms): 241 s on 16 vCPUs (AMD EPYC).", "r²SCAN+rVV10 potentials and edges of a bulk crystal in our DFT code, 2 runs (6 to 7 atoms): 3 to 9 s each on 16 vCPUs (AMD EPYC).", "HSE06 band edges of a bulk crystal in our DFT code, 2 runs (6 to 7 atoms): 5 to 9 s each on 16 vCPUs (AMD EPYC, Intel Xeon).", "r²SCAN+rVV10 relaxation of a slab in our DFT code, 3 runs (42 to 114 atoms): 33 to 334 s each on 16 vCPUs (AMD EPYC, Intel Xeon).", "r²SCAN+rVV10 single point of a slab in our DFT code, 3 runs (42 to 114 atoms): 42 to 183 s each on 16 vCPUs (AMD EPYC)."]}